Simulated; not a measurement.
{"formula": "Fr3RbS2", "space_group": "P-4m2", "property": "effective masses", "method": {"name": "r²SCAN+rVV10 without spin–orbit coupling or phonons, as the bare bands' conductivity masses, averaged over each edge's carriers at 300 K", "program": "The DFT code and BoltzTraP2 26.3.1", "known_error": "In our tests against HSE06 with spin–orbit coupling, r²SCAN's mean masses were 8% off for the electrons of 12 semiconductors and 13% off for the holes of nine, which were mostly too light."}, "notes": ["A carrier's mass is the harmonic mean over directions.", "The distance to the next band is the least at one k-point, among the states within 0.1 eV of the edge.", "Spin–orbit coupling on its heavy atoms can change the masses markedly.", "The remaining notes are on the crystal's structure and ground state.", "Nearly all the compounds of Fr from which the hull is built are copies of like elements' compounds, so a missing competing phase is likelier than usual.", "The gap in r²SCAN+rVV10 is typically 20 to 30% too narrow, by our tests."], "structure": {"cell": {"a": 5.744, "c": 8.119}, "sites": [["Fr", "1a", 0, 0, 0], ["Fr", "1b", 0.5, 0.5, 0], ["Fr", "1c", 0.5, 0.5, 0.5], ["Rb", "1d", 0, 0, 0.5], ["S", "2g", 0, 0.5, 0.2582]], "relaxed_in": "r²SCAN+rVV10", "starting_structure": "a guess, made by putting other elements into another crystal's structure, with its cell estimated from like compounds, by learned potentials and a fit to DFT's volumes"}, "values": {"electron_mass_mₑ": 0.31, "electron_masses_by_direction_mₑ": {"in the ab plane": 0.3, "along c": 0.31}, "electron_density_of_states_mass_mₑ": 0.3, "effective_density_of_conduction_states_at_300_K_per_cm3": 4.2e+18, "conduction_bottom_at": "Γ", "distance_to_the_next_conduction_band_eV": 0.98, "hole_mass_mₑ": 2.3, "hole_masses_by_direction_mₑ": {"in the ab plane": 2.6, "along c": 1.9}, "hole_density_of_states_mass_mₑ": 2.2, "effective_density_of_valence_states_at_300_K_per_cm3": 8.2e+19, "valence_top_at": "M", "distance_to_the_next_valence_band_eV": 0.0}, "ground_state": {"method": "r²SCAN+rVV10", "program": "dft", "energy_above_hull_meV_per_atom": 28, "magnetic_order": "none"}, "run_times": {"this_property": ["r²SCAN+rVV10 single point with band energies, 3 runs (6 atoms, 36 k-points): from 22 s (bands at 17 k-points) to 47 s (bands at 78 k-points) on 4 vCPUs (Intel Xeon), summing to 99 s.", "r²SCAN+rVV10 single point with band energies, 3 runs (6 atoms, 36 k-points): from 16 s to 52 s (both of those: bands at 320 k-points) on 16 vCPUs, summing to 98 s.", "BoltzTraP2, band interpolation and Boltzmann transport (6 atoms, 6 bands, 285 irreducible k-points): 13 s on 4 vCPUs (AMD EPYC).", "Together these used 34 vCPU-minutes."]}}